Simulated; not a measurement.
{"formula": "Tl4ZnBr6", "space_group": "P4/mnc", "property": "Bader charges", "method": {"name": "r²SCAN+rVV10, with Bader's analysis of the density", "program": "our DFT code", "known_error": "In our tests on over 100 crystals, our DFT code's and VASP's mean charges of an element differed by 0.01 e in the median, and by about 0.3 e at most, in perchlorates, where our DFT code's match a calculation with all the electrons."}, "notes": ["Sites are numbered by element in the order of the structure's list, and are given only where an element's atoms differ by 0.05 e or more.", "A Bader charge is not an oxidation state: in a salt it's usually smaller, and in an alloy it also counts how the atoms share the space.", "Our own script averages the atoms' charges, and gives any maximum of the density on a bond between two like atoms of a non-metal or metalloid to those atoms.", "The values leave out spin–orbit coupling.", "The remaining notes are on the crystal's structure and ground state.", "Without spin–orbit coupling, the gap in r²SCAN+rVV10 of a halide of Tl or Pb is typically about 10% too narrow.", "With spin–orbit coupling a gap in r²SCAN+rVV10 is usually too narrow, so it needn't be nearer the real one than the gap without."], "structure": {"cell": {"a": 8.593, "c": 9.03}, "sites": [["Tl", "8g", 0.1436, 0.6436, 0.25], ["Zn", "2a", 0, 0, 0], ["Br", "4e", 0, 0, 0.273], ["Br", "8h", 0.14, 0.2951, 0]], "relaxed_in": "r²SCAN+rVV10", "starting_structure": "a guess, made by putting other elements into another crystal's structure, and relaxing or resizing it with learned potentials"}, "values": {"mean_charges_e": {"Tl": 0.67, "Zn": 1.06, "Br": -0.63}, "charges_of_unlike_sites_e": {"Br1": -0.58, "Br2": -0.65}, "mean_basin_volumes_Å3": {"Tl": 29.2, "Zn": 12.2, "Br": 34.0}}, "ground_state": {"method": "r²SCAN+rVV10", "program": "our DFT code", "energy_above_hull_meV_per_atom": 25, "magnetic_order": "none"}, "run_times": {"this_property": ["Our DFT code, r²SCAN+rVV10 single point with Bader charges (22 atoms, 54 k-points): 86 s on 4 vCPUs (Intel Xeon)."]}}